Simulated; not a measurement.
{"title": "Ordered monolayers of R–PO(OH)₂ (R = octadecyl) on bare ZrN(100)", "method": "Plane-wave PAW DFT in VASP 6.6.1, at 0 K with no vibrations. rev-vdW-DF2 relaxed the structures, and r²SCAN+rVV10, optB88-vdW and BEEF-vdW are single points on those. The three vdW-DFs use VASP's recommended PAW datasets at 500 eV, and r²SCAN+rVV10 harder ones at 600 eV. The single points have real-space projectors, a dipole correction and on a metal a finer mesh of k-points than the relaxations. Smearing is Gaussian, of 0.15 eV on a metal and otherwise 0.03, and energies are extrapolated to none. At each density, rigid molecules with extended chains were packed from random starts, the learned potential PET-MAD-S with D3 relaxed and varied the best of those, and DFT relaxed the lowest few. The free molecule is the lowest of up to four conformers, with its chain extended. A second search on the potential began from the lowest arrangements of the heads and their protons that it had found with ethyl tails.", "known_errors": "This kind of calculation missed our marks against measured monolayers, each of which was compared at its measured density, or else at the one with the lowest energy per molecule. For 33 layers the change of work function was off by 0.5 to 0.6 eV (69 to 87%, by the functional), mostly too negative, which is about as poor as guessing one value. Only 8 of those were measured from a clean face, and there rev-vdW-DF2 was off by 0.4 eV (56%). The tilts of 22 were off by 23° (109%), mostly too large. The thicknesses of 13 were off by 18%, and the densities of 18 by 19%, both mostly too small. The energies are unchecked. A second, harder search of 55 random layers found a packing over 0.1 eV lower for 3 of them, by up to 0.3 eV (16%). It moved their changes of work function, which depend strongly on the packing, by about 0.14 eV (12%) on average, and by up to 1.6 eV. Finer k-points moved 16 layers' energies by at most 0.02 eV (0.3% on average). The layer is a perfect crystal with at most three molecules in its cell, on a flat face. So small a cell can space the heads unevenly, which overstates a layer's crowding. A real layer has disordered chains, domains and pinholes, and may rebuild the face, as thiolates do on Cu, Ag and Au by binding adatoms. The search started from the stated form of the head, with acidic protons free to move, so another form may be lower. No barrier to forming the layer, or to its falling apart, was calculated. The energies leave out the entropy that a gas loses on binding, and any solvent, so they don't by themselves say which density forms. ", "face": {"name": "bare ZrN(100)", "made": "The slab was cut from the bulk crystal, with 4 atomic layers. The lowest 2 are held at the bulk's places. It keeps the lattice constants of r²SCAN+rVV10, and was relaxed again in each layer's own cell.", "known_error": "This slab is thin: with four more planes, one layer's change of work function went from 0.13 to 0.28 eV, and the energy moved by at most 0.05 eV (4%)."}, "molecule": {"formula": "C₁₈H₃₉O₃P", "smiles": "OP(=O)(O)CCCCCCCCCCCCCCCCCC", "R": "octadecyl"}, "equation": "R–PO(OH)₂ → RPO₃H* + ½ H₂", "notation": "* marks what is on the face, and a negative energy is downhill from the clean face and the gas. A tilt is from the face's normal, and the thickness runs from the clean face's highest atom to each molecule's highest, both other than H, and is averaged over the cell's molecules. The change of work function is that of the vacuum level over the face, against that under the slab.", "layers": [{"molecules_per_nm²": 4.77, "area_per_molecule_Å²": 21.0, "molecules_in_the_cell": 1, "k_points": "9×9", "energy_of_the_equation_per_molecule_eV": {"rev-vdW-DF2": -5.26, "r²SCAN+rVV10": -5.57, "optB88-vdW": -6.11, "BEEF-vdW": -4.76}, "energy_per_area_in_rev-vdW-DF2_eV_per_nm²": -25.1, "change_of_work_function_eV": {"rev-vdW-DF2": 0.16, "r²SCAN+rVV10": 0.29, "optB88-vdW": 0.21, "BEEF-vdW": 0.25}, "work_function_of_the_clean_slab_eV": {"rev-vdW-DF2": 2.73, "r²SCAN+rVV10": 2.29, "optB88-vdW": 2.71, "BEEF-vdW": 2.71}, "tilt_of_each_tail_degrees": [28], "thickness_Å": 23.7, "gauche_bonds_within_the_cell's_tails": 0, "each_molecule's_bonds_to_the_face_Å": ["O–Zr 2.14, O–Zr 2.25"], "packings_relaxed_with_the_potential": 237, "DFT's_other_packings_above_it_eV_per_molecule": [0.01, 0.02]}, {"molecules_per_nm²": 3.82, "area_per_molecule_Å²": 26.2, "molecules_in_the_cell": 2, "k_points": "4×9", "energy_of_the_equation_per_molecule_eV": {"rev-vdW-DF2": -5.32, "r²SCAN+rVV10": -5.69, "optB88-vdW": -6.19, "BEEF-vdW": -4.7}, "energy_per_area_in_rev-vdW-DF2_eV_per_nm²": -20.3, "change_of_work_function_eV": {"rev-vdW-DF2": 0.24, "r²SCAN+rVV10": 0.37, "optB88-vdW": 0.29, "BEEF-vdW": 0.32}, "work_function_of_the_clean_slab_eV": {"rev-vdW-DF2": 2.72, "r²SCAN+rVV10": 2.28, "optB88-vdW": 2.7, "BEEF-vdW": 2.71}, "tilt_of_each_tail_degrees": [49, 49], "thickness_Å": 18.6, "gauche_bonds_within_the_cell's_tails": 0, "each_molecule's_bonds_to_the_face_Å": ["O–Zr 2.18, O–Zr 2.24", "O–Zr 2.16, O–Zr 2.25"], "packings_relaxed_with_the_potential": 236, "DFT's_other_packings_above_it_eV_per_molecule": [0.1, 0.24]}, {"molecules_per_nm²": 3.18, "area_per_molecule_Å²": 31.4, "molecules_in_the_cell": 1, "k_points": "6×10", "energy_of_the_equation_per_molecule_eV": {"rev-vdW-DF2": -5.24, "r²SCAN+rVV10": -5.51, "optB88-vdW": -6.05, "BEEF-vdW": -4.77}, "energy_per_area_in_rev-vdW-DF2_eV_per_nm²": -16.7, "change_of_work_function_eV": {"rev-vdW-DF2": 0.15, "r²SCAN+rVV10": 0.27, "optB88-vdW": 0.19, "BEEF-vdW": 0.22}, "work_function_of_the_clean_slab_eV": {"rev-vdW-DF2": 2.73, "r²SCAN+rVV10": 2.28, "optB88-vdW": 2.7, "BEEF-vdW": 2.71}, "tilt_of_each_tail_degrees": [54], "thickness_Å": 16.6, "gauche_bonds_within_the_cell's_tails": 0, "each_molecule's_bonds_to_the_face_Å": ["O–Zr 2.19, O–Zr 2.24"], "packings_relaxed_with_the_potential": 240, "DFT's_other_packings_above_it_eV_per_molecule": [0.02, 0.02]}], "between_the_densities": {"molecules_per_nm²_with_the_lowest_energy_per_molecule": {"rev-vdW-DF2": 3.82, "r²SCAN+rVV10": 3.82, "optB88-vdW": 3.82, "BEEF-vdW": 3.18}, "one_density_is_within_0.05_eV_of_the_lowest_in_every_method": false, "energy_of_each_added_molecule_eV": {"from 3.18 to 3.82 per nm²": {"rev-vdW-DF2": -5.8, "r²SCAN+rVV10": -6.6, "optB88-vdW": -6.9, "BEEF-vdW": -4.3}, "from 3.82 to 4.77 per nm²": {"rev-vdW-DF2": -5.0, "r²SCAN+rVV10": -5.1, "optB88-vdW": -5.8, "BEEF-vdW": -5.0}}, "note": "An added molecule's energy is a small difference between two layers, which magnifies their errors several times."}, "structure_of_one_layer": {"molecules_per_nm²": 4.77, "cell_Å": [[4.488, 0.898, 0.0], [-0.898, 4.488, 0.0], [0.0, 0.0, 54.0]], "atoms_Å": ["Zr -0.45 2.24 1.00 held", "N 1.80 2.69 1.00 held", "Zr 1.80 2.69 3.29 held", "N -0.45 2.24 3.29 held", "Zr -0.45 2.24 5.58", "N 1.80 2.70 5.65", "Zr 1.80 2.69 7.92", "N 2.22 0.46 7.83", "Zr 2.24 0.45 1.00 held", "N 0.00 0.00 1.00 held", "Zr 0.00 0.00 3.29 held", "N 2.24 0.45 3.29 held", "Zr 2.24 0.45 5.57", "N -0.00 -0.00 5.64", "Zr 0.00 0.00 7.92", "N -0.43 2.23 7.85", "O 3.38 5.12 10.03", "P 2.87 3.96 10.89", "O 4.14 3.22 11.50", "O 1.95 2.96 10.15", "C 1.98 4.62 12.30", "C 1.82 3.69 13.51", "C 0.95 4.33 14.59", "C 0.70 3.43 15.80", "C -0.19 4.08 16.86", "C -0.46 3.18 18.07", "C -1.35 3.83 19.12", "C -1.64 2.93 20.32", "C -2.53 3.59 21.37", "C -2.82 2.70 22.58", "C -3.72 3.37 23.62", "C -4.01 2.49 24.83", "C -4.91 3.16 25.88", "C -5.19 2.27 27.09", "C -6.07 2.95 28.14", "C -6.35 2.07 29.36", "C -7.20 2.75 30.43", "C -7.46 1.86 31.65", "H 0.48 2.46 10.96", "H 2.52 5.55 12.58", "H 0.99 4.94 11.91", "H 1.37 2.74 13.20", "H 2.82 3.45 13.93", "H 1.41 5.28 14.93", "H -0.03 4.61 14.14", "H 0.24 2.48 15.46", "H 1.67 3.15 16.25", "H 0.28 5.02 17.21", "H -1.15 4.37 16.40", "H -0.93 2.23 17.72", "H 0.50 2.88 18.53", "H -2.31 4.13 18.65", "H -0.88 4.77 19.47", "H -0.68 2.64 20.80", "H -2.10 1.99 19.98", "H -3.49 3.89 20.90", "H -2.06 4.54 21.71", "H -3.29 1.76 22.24", "H -1.86 2.41 23.06", "H -3.25 4.31 23.96", "H -4.68 3.66 23.14", "H -3.05 2.19 25.31", "H -4.48 1.54 24.50", "H -5.86 3.45 25.40", "H -4.43 4.10 26.21", "H -5.67 1.33 26.76", "H -4.23 1.97 27.56", "H -5.59 3.89 28.47", "H -7.03 3.25 27.68", "H -5.38 1.75 29.81", "H -6.85 1.13 29.03", "H -6.70 3.68 30.75", "H -8.16 3.06 29.98", "H -7.99 0.93 31.36", "H -6.52 1.56 32.13", "H -8.08 2.37 32.40"]}, "run_times": ["rev-vdW-DF2 relaxation of a molecule in VASP, with the learned potential PET-MAD-S choosing the steps, 3 runs (61 atoms): 573 to 789 s each on 32 vCPUs (AMD EPYC).", "single points of a molecule in VASP, in rev-vdW-DF2, optB88-vdW, BEEF-vdW (61 atoms): 480 s on 32 vCPUs (AMD EPYC).", "single points of a molecule in VASP, in r²SCAN+rVV10 (61 atoms): 666 s on 32 vCPUs (Intel Xeon).", "rev-vdW-DF2 relaxation of a molecule in VASP, with the learned potential PET-MAD-S choosing the steps (2 atoms): 160 s on 8 vCPUs (AMD EPYC).", "single points of a molecule in VASP, in rev-vdW-DF2, optB88-vdW, BEEF-vdW (2 atoms): 206 s on 8 vCPUs (AMD EPYC).", "single points of a molecule in VASP, in r²SCAN+rVV10 (2 atoms): 183 s on 8 vCPUs (AMD EPYC).", "search over packings with the learned potential PET-MAD-S and D3, 12 runs (28 to 84 atoms): 121 to 673 s each on 16 vCPUs (AMD EPYC).", "rev-vdW-DF2 relaxation in VASP, with the learned potential PET-MAD-S choosing the steps, 10 runs (76 to 160 atoms): 1,291 to 10,270 s each on 32 vCPUs (AMD EPYC, Intel Xeon).", "rev-vdW-DF2 relaxation in VASP, with the learned potential PET-MAD-S choosing the steps, 7 runs (16 to 40 atoms): 804 to 1,685 s each on 16 vCPUs (AMD EPYC, Intel Xeon).", "single points in VASP, in rev-vdW-DF2, optB88-vdW, BEEF-vdW, 4 runs (76 to 160 atoms): 1,492 to 8,386 s each on 32 vCPUs (AMD EPYC, Intel Xeon).", "single points in VASP, in r²SCAN+rVV10, 6 runs (16 to 160 atoms): 1,568 to 9,278 s each on 32 vCPUs (AMD EPYC, Intel Xeon).", "single points in VASP, in rev-vdW-DF2, with spin, 3 runs (76 to 160 atoms): 928 to 1,742 s each on 32 vCPUs (AMD EPYC, Intel Xeon).", "single points in VASP, in rev-vdW-DF2, optB88-vdW, BEEF-vdW, 4 runs (16 to 40 atoms): 1,230 to 3,667 s each on 16 vCPUs (AMD EPYC, Intel Xeon).", "search over packings with the learned potential PET-MAD-S and D3, 6 runs (64 to 160 atoms): 342 to 1,069 s each on 32 vCPUs (AMD EPYC, Intel Xeon)."]}